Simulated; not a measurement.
{"series": "Thermal ALD from Cu(P(CH3)3)Cp and AlH3(N(CH3)3)", "what_changes": "the film or its face", "about": "These values are gathered from the members' own records, and the series may have further members that aren't given here. A pair of members is compared in the methods that have both. The methods disagree on it if two put it in opposite orders, each by more than any stated margin, and it's otherwise too close to tell if one is within that margin. Signs are counted likewise. A percentage is null where the mean size is within the margin. Agreement between methods doesn't show that they're right.", "quantities": [{"quantity": "the lowest temperature at which the film grows, limited or not, in K", "methods_and_checks": ["Our own mean-field simulations of thermal ALD on one face of the film, every 25 °C from 50 to 650 °C, with rate constants from plane-wave DFT: rev-vdW-DF2's structures and vibrations, and each functional's single points. Doses are 10 Pa of the precursor for 2 s and 100 Pa of each co-reactant for 10 s. optB88-vdW is close kin to rev-vdW-DF2, and RPBE has no dispersion, which can give a molecule a false barrier to landing. The model has only the film's own surface and buries free carbon only where a quantity says so, so it can miss the decomposition that ends a real window. It assumes that by-products never return, so that an uphill cycle can run, that a dose of Si or B limits itself, and that just one layer of a compound film can react in a cycle, and mixes freely. It also assumes that H and a co-reactant's own species don't crowd the precursor's, though in DFT's layers they do. Many windows rest on that, so a note gives rev-vdW-DF2's value with shared crowding where it differs. Each cycle has its own list of steps, whose choice can change a carbon-bearing precursor's growth hundreds of times, and decide whether there is any. A full layer can jam, since a step's products need their whole size in it, which can give a false lack of growth. Growth can be very sensitive to those sizes: making one residue 7% smaller cut one cycle's a hundredfold, and giving fragments that differ only in H their own sizes, in place of one, moved some onsets by over 200 K, in several functionals alike. Growth counts as the film's where it's near its composition, the precursor doesn't go on depositing with its residues, and no one foreign solid stays favoured, with over one atom a nm² of its foreign elements on the face, through all the doses (in unlimited growth, the precursor's) of the last cycle, or of most of the last ones where they swing. One usually is after some dose, so a real film may be impure. Growth doesn't count as self-limited where a longer dose of the precursor, or of a co-reactant with Al or Zn, was found to raise the deposit steeply, to several layers. All four functionals put every checked deposition from a halide, a carbonyl or RuO4 too far uphill, by about half of its enthalpy's mean size, so a lack of growth, or etching, may be false even where they agree. This model missed our pass mark against published processes (70% of each outcome right, and temperatures within 50 K, better than guessing their median and 75% in order). So did an earlier version, whose cases guided its changes. It ran at its own doses, on flat faces, and is fitted to no case, but wasn't built blind to any. Growth counted, self-limited or not, at any temperature that the paper tried, unless one foreign solid stayed favoured. The figures are rev-vdW-DF2's. Its new cases are too few for a pass. Of 6 processes that grew the metal, it grew it in 3, but all of those are just old cases with one more dose. In 6 that grew an oxide or a nitride, it grew no metal, but nothing else either. For 7 precursors, its temperatures of decomposition were a mean 219 K from the published ones (42% of the absolute temperature; +162 K with its sign), or 120 K (23%; +40 K) if their carbon can become graphite, against 85 K for guessing their median. Many of the published ones are only upper bounds, and one is disputed. On the old cases, which are no test of the changes, it grew the metal in 19 of the 24 that did (RPBE in 4, and rev-vdW-DF2 in 2 if every adsorbate crowds every other), and wrongly in 3 of the 11 that didn't. It was off by 78 K (16%; +58 K) in 18 lowest reported temperatures of growth, against 47 K for guessing, and by 267 K (50%; +255 K) in 8 of decomposition, or 126 K (24%; +37 K) with graphite, against 86 K. Temperatures outside 50 to 650 °C count as those ends, and without graphite 9 of the 15 precursors didn't decompose below 650 °C. Most of the processes that grew the metal burn the ligands of Ru, Rh or Ir, and none confirms the model's growth from a chloride, or of a silicide or an aluminide. The model also missed our pass mark on published processes for Co, Cu, Ni, Pt, W and four nitrides, with no silicide or aluminide among them. They were listed beforehand, but the model was then changed after runs on closely related cycles, and a few weren't calculated. In rev-vdW-DF2 it grew the metal in 13 of 15 that did (7 if every adsorbate crowds every other, and 4 in RPBE), though two of those were only a Cu precursor's own decomposition. The count stayed at 13 until more of nitrogen's steps were added, which made it 14, but that came after these results had been seen, so the gain is no test. It grew the metal in just 2 of 12 more that had been set aside as poorer tests. It grew a conducting nitride in 2 of 10 that did, and only from 450 °C. Of 28 that gave an oxide, another nitride or nothing, it wrongly grew the conductor in 11 (4 with that crowding), and nothing in 14. With O₂ or O₃ as the only co-reactant, all 12 processes of Co, Cu, Ni and W really gave oxides, but it gave the metal in 7. It was off by a mean 122 K (23% of the absolute temperature; +89 K with its sign) in 11 lowest reported temperatures of growth, most of all on the nitrides, against 79 K for guessing their median. In 11 temperatures of decomposition, many only bounds and none on Cu or Ni, it was off by 264 K (51%; +264 K), or 135 K (26%; +84 K) with graphite, against 66 K. Those figures count as 650 °C the 2 that didn't grow below that, and the 7 that didn't decompose (1 with graphite)."], "members": [{"member": "η₂-CuAl(001)", "note": "None up to 923 K in RPBE. Perhaps lower in rev-vdW-DF2 and optB88-vdW. With shared crowding, 373 K. As the precursor lands, a ligand already lets go of much of its hold on the metal, so its binding includes that, and its first barriers aren't those of the whole molecule. Whether a search finds such a form is partly chance, and can make similar precursors' binding differ by over 2 eV. The precursor's carbon has no sink in the model's main runs, so any that stays shuts the face, and limits the growth by assumption. A lack of deposition by the precursor alone, or a window's upper end, is therefore no sign that it's stable. In the other limit, if its carbon can also become graphite with no barrier, which may be too easy, the precursor alone first goes on depositing at 475 °C in rev-vdW-DF2. Only bare C atoms and chains become graphite, so any other fragments can jam the face, and delay that by over 100 K. In rev-vdW-DF2 at 50 to 400 °C a dose converts or removes nearly all of the main solid in the one layer within reach, so with a deeper reach it might go on.", "rev-vdW-DF2": 323.0, "r²SCAN+rVV10": 398.0, "optB88-vdW": 323.0}, {"member": "θ-CuAl₂(001)", "note": "None up to 923 K in rev-vdW-DF2, r²SCAN+rVV10, optB88-vdW and RPBE. As the precursor lands, a ligand already lets go of much of its hold on the metal, so its binding includes that, and its first barriers aren't those of the whole molecule. Whether a search finds such a form is partly chance, and can make similar precursors' binding differ by over 2 eV. The precursor's carbon has no sink in the model's main runs, so any that stays shuts the face, and limits the growth by assumption. A lack of deposition by the precursor alone, or a window's upper end, is therefore no sign that it's stable. In the other limit, if its carbon can also become graphite with no barrier, which may be too easy, the precursor alone first goes on depositing at 325 °C in rev-vdW-DF2. Only bare C atoms and chains become graphite, so any other fragments can jam the face, and delay that by over 100 K. In rev-vdW-DF2 at 50 to 400 °C a dose converts or removes nearly all of the main solid in the one layer within reach, so with a deeper reach it might go on. Near or below the simulated amounts of Cu*, DFT's layers rebuild the face or react, so their saturation is unsure, and a real face may go on reacting."}, {"member": "θ-CuAl₂(101)", "note": "None up to 923 K in rev-vdW-DF2 and r²SCAN+rVV10. As the precursor lands, a ligand already lets go of much of its hold on the metal, so its binding includes that, and its first barriers aren't those of the whole molecule. Whether a search finds such a form is partly chance, and can make similar precursors' binding differ by over 2 eV. The precursor's carbon has no sink in the model's main runs, so any that stays shuts the face, and limits the growth by assumption. A lack of deposition by the precursor alone, or a window's upper end, is therefore no sign that it's stable. In the other limit, if its carbon can also become graphite with no barrier, which may be too easy, the precursor alone first goes on depositing at 350 °C in rev-vdW-DF2. Only bare C atoms and chains become graphite, so any other fragments can jam the face, and delay that by over 100 K. In rev-vdW-DF2 at 50 to 400 °C a dose converts or removes nearly all of the main solid in the one layer within reach, so with a deeper reach it might go on. Near or below the simulated amounts of Cu*, DFT's layers rebuild the face or react, so their saturation is unsure, and a real face may go on reacting.", "optB88-vdW": 348.0, "RPBE": 348.0}]}, {"quantity": "the lowest temperature at which one dose of the precursor by itself leaves a C atom a nm² in broken ligands, in K", "methods_and_checks": ["Our own mean-field simulations of thermal ALD on one face of the film, every 25 °C from 50 to 650 °C, with rate constants from plane-wave DFT: rev-vdW-DF2's structures and vibrations, and each functional's single points. Doses are 10 Pa of the precursor for 2 s and 100 Pa of each co-reactant for 10 s. optB88-vdW is close kin to rev-vdW-DF2, and RPBE has no dispersion, which can give a molecule a false barrier to landing. The model has only the film's own surface and buries free carbon only where a quantity says so, so it can miss the decomposition that ends a real window. It assumes that by-products never return, so that an uphill cycle can run, that a dose of Si or B limits itself, and that just one layer of a compound film can react in a cycle, and mixes freely. It also assumes that H and a co-reactant's own species don't crowd the precursor's, though in DFT's layers they do. Many windows rest on that, so a note gives rev-vdW-DF2's value with shared crowding where it differs. Each cycle has its own list of steps, whose choice can change a carbon-bearing precursor's growth hundreds of times, and decide whether there is any. A full layer can jam, since a step's products need their whole size in it, which can give a false lack of growth. Growth can be very sensitive to those sizes: making one residue 7% smaller cut one cycle's a hundredfold, and giving fragments that differ only in H their own sizes, in place of one, moved some onsets by over 200 K, in several functionals alike. Growth counts as the film's where it's near its composition, the precursor doesn't go on depositing with its residues, and no one foreign solid stays favoured, with over one atom a nm² of its foreign elements on the face, through all the doses (in unlimited growth, the precursor's) of the last cycle, or of most of the last ones where they swing. One usually is after some dose, so a real film may be impure. Growth doesn't count as self-limited where a longer dose of the precursor, or of a co-reactant with Al or Zn, was found to raise the deposit steeply, to several layers. All four functionals put every checked deposition from a halide, a carbonyl or RuO4 too far uphill, by about half of its enthalpy's mean size, so a lack of growth, or etching, may be false even where they agree. This model missed our pass mark against published processes (70% of each outcome right, and temperatures within 50 K, better than guessing their median and 75% in order). So did an earlier version, whose cases guided its changes. It ran at its own doses, on flat faces, and is fitted to no case, but wasn't built blind to any. Growth counted, self-limited or not, at any temperature that the paper tried, unless one foreign solid stayed favoured. The figures are rev-vdW-DF2's. Its new cases are too few for a pass. Of 6 processes that grew the metal, it grew it in 3, but all of those are just old cases with one more dose. In 6 that grew an oxide or a nitride, it grew no metal, but nothing else either. For 7 precursors, its temperatures of decomposition were a mean 219 K from the published ones (42% of the absolute temperature; +162 K with its sign), or 120 K (23%; +40 K) if their carbon can become graphite, against 85 K for guessing their median. Many of the published ones are only upper bounds, and one is disputed. On the old cases, which are no test of the changes, it grew the metal in 19 of the 24 that did (RPBE in 4, and rev-vdW-DF2 in 2 if every adsorbate crowds every other), and wrongly in 3 of the 11 that didn't. It was off by 78 K (16%; +58 K) in 18 lowest reported temperatures of growth, against 47 K for guessing, and by 267 K (50%; +255 K) in 8 of decomposition, or 126 K (24%; +37 K) with graphite, against 86 K. Temperatures outside 50 to 650 °C count as those ends, and without graphite 9 of the 15 precursors didn't decompose below 650 °C. Most of the processes that grew the metal burn the ligands of Ru, Rh or Ir, and none confirms the model's growth from a chloride, or of a silicide or an aluminide. The model also missed our pass mark on published processes for Co, Cu, Ni, Pt, W and four nitrides, with no silicide or aluminide among them. They were listed beforehand, but the model was then changed after runs on closely related cycles, and a few weren't calculated. In rev-vdW-DF2 it grew the metal in 13 of 15 that did (7 if every adsorbate crowds every other, and 4 in RPBE), though two of those were only a Cu precursor's own decomposition. The count stayed at 13 until more of nitrogen's steps were added, which made it 14, but that came after these results had been seen, so the gain is no test. It grew the metal in just 2 of 12 more that had been set aside as poorer tests. It grew a conducting nitride in 2 of 10 that did, and only from 450 °C. Of 28 that gave an oxide, another nitride or nothing, it wrongly grew the conductor in 11 (4 with that crowding), and nothing in 14. With O₂ or O₃ as the only co-reactant, all 12 processes of Co, Cu, Ni and W really gave oxides, but it gave the metal in 7. It was off by a mean 122 K (23% of the absolute temperature; +89 K with its sign) in 11 lowest reported temperatures of growth, most of all on the nitrides, against 79 K for guessing their median. In 11 temperatures of decomposition, many only bounds and none on Cu or Ni, it was off by 264 K (51%; +264 K), or 135 K (26%; +84 K) with graphite, against 66 K. Those figures count as 650 °C the 2 that didn't grow below that, and the 7 that didn't decompose (1 with graphite)."], "members": [{"member": "η₂-CuAl(001)", "note": "With shared crowding, 498 K. As the precursor lands, a ligand already lets go of much of its hold on the metal, so its binding includes that, and its first barriers aren't those of the whole molecule. Whether a search finds such a form is partly chance, and can make similar precursors' binding differ by over 2 eV. The precursor's carbon has no sink in the model's main runs, so any that stays shuts the face, and limits the growth by assumption. A lack of deposition by the precursor alone, or a window's upper end, is therefore no sign that it's stable. In the other limit, if its carbon can also become graphite with no barrier, which may be too easy, the precursor alone first goes on depositing at 475 °C in rev-vdW-DF2. Only bare C atoms and chains become graphite, so any other fragments can jam the face, and delay that by over 100 K.", "rev-vdW-DF2": 448.0, "r²SCAN+rVV10": 473.0, "optB88-vdW": 448.0, "RPBE": 448.0}, {"member": "θ-CuAl₂(001)", "note": "As the precursor lands, a ligand already lets go of much of its hold on the metal, so its binding includes that, and its first barriers aren't those of the whole molecule. Whether a search finds such a form is partly chance, and can make similar precursors' binding differ by over 2 eV. The precursor's carbon has no sink in the model's main runs, so any that stays shuts the face, and limits the growth by assumption. A lack of deposition by the precursor alone, or a window's upper end, is therefore no sign that it's stable. In the other limit, if its carbon can also become graphite with no barrier, which may be too easy, the precursor alone first goes on depositing at 325 °C in rev-vdW-DF2. Only bare C atoms and chains become graphite, so any other fragments can jam the face, and delay that by over 100 K. Near or below the simulated amounts of Cu*, DFT's layers rebuild the face or react, so their saturation is unsure, and a real face may go on reacting.", "rev-vdW-DF2": 448.0, "r²SCAN+rVV10": 398.0, "optB88-vdW": 448.0, "RPBE": 523.0}, {"member": "θ-CuAl₂(101)", "note": "As the precursor lands, a ligand already lets go of much of its hold on the metal, so its binding includes that, and its first barriers aren't those of the whole molecule. Whether a search finds such a form is partly chance, and can make similar precursors' binding differ by over 2 eV. The precursor's carbon has no sink in the model's main runs, so any that stays shuts the face, and limits the growth by assumption. A lack of deposition by the precursor alone, or a window's upper end, is therefore no sign that it's stable. In the other limit, if its carbon can also become graphite with no barrier, which may be too easy, the precursor alone first goes on depositing at 350 °C in rev-vdW-DF2. Only bare C atoms and chains become graphite, so any other fragments can jam the face, and delay that by over 100 K. Near or below the simulated amounts of Cu*, DFT's layers rebuild the face or react, so their saturation is unsure, and a real face may go on reacting.", "rev-vdW-DF2": 448.0, "r²SCAN+rVV10": 448.0, "optB88-vdW": 473.0, "RPBE": 448.0}], "agreement": {"margin": 25.0, "all methods but RPBE": {"on_each_member's_sign": {"agree": 3, "disagree": 0}, "on_each_pair's_order": {"agree": 0, "disagree": 0, "too_close_to_tell": 3}}, "all methods": {"on_each_member's_sign": {"agree": 3, "disagree": 0}, "on_each_pair's_order": {"agree": 0, "disagree": 2, "too_close_to_tell": 1}}, "r²SCAN+rVV10 against rev-vdW-DF2": {"on_each_member's_sign": {"agree": 3, "disagree": 0}, "on_each_pair's_order": {"agree": 0, "disagree": 0, "too_close_to_tell": 3}, "mean_difference": -8.33, "mean_absolute_difference_as_percent_of_the_mean_size": 5.6, "mean_absolute_difference_in_changes_between_members_as_percent_of_their_mean_size": null}, "optB88-vdW against rev-vdW-DF2": {"on_each_member's_sign": {"agree": 3, "disagree": 0}, "on_each_pair's_order": {"agree": 0, "disagree": 0, "too_close_to_tell": 3}, "mean_difference": 8.33, "mean_absolute_difference_as_percent_of_the_mean_size": 1.9, "mean_absolute_difference_in_changes_between_members_as_percent_of_their_mean_size": null}, "RPBE against rev-vdW-DF2": {"on_each_member's_sign": {"agree": 3, "disagree": 0}, "on_each_pair's_order": {"agree": 0, "disagree": 0, "too_close_to_tell": 3}, "mean_difference": 25.0, "mean_absolute_difference_as_percent_of_the_mean_size": 5.6, "mean_absolute_difference_in_changes_between_members_as_percent_of_their_mean_size": null}}}, {"quantity": "the lowest temperature at which the precursor by itself goes on depositing if its carbon can also become graphite with no barrier, in K", "methods_and_checks": ["Our own mean-field simulations of thermal ALD on one face of the film, every 25 °C from 50 to 650 °C, with rate constants from plane-wave DFT: rev-vdW-DF2's structures and vibrations, and each functional's single points. Doses are 10 Pa of the precursor for 2 s and 100 Pa of each co-reactant for 10 s. optB88-vdW is close kin to rev-vdW-DF2, and RPBE has no dispersion, which can give a molecule a false barrier to landing. The model has only the film's own surface and buries free carbon only where a quantity says so, so it can miss the decomposition that ends a real window. It assumes that by-products never return, so that an uphill cycle can run, that a dose of Si or B limits itself, and that just one layer of a compound film can react in a cycle, and mixes freely. It also assumes that H and a co-reactant's own species don't crowd the precursor's, though in DFT's layers they do. Many windows rest on that, so a note gives rev-vdW-DF2's value with shared crowding where it differs. Each cycle has its own list of steps, whose choice can change a carbon-bearing precursor's growth hundreds of times, and decide whether there is any. A full layer can jam, since a step's products need their whole size in it, which can give a false lack of growth. Growth can be very sensitive to those sizes: making one residue 7% smaller cut one cycle's a hundredfold, and giving fragments that differ only in H their own sizes, in place of one, moved some onsets by over 200 K, in several functionals alike. Growth counts as the film's where it's near its composition, the precursor doesn't go on depositing with its residues, and no one foreign solid stays favoured, with over one atom a nm² of its foreign elements on the face, through all the doses (in unlimited growth, the precursor's) of the last cycle, or of most of the last ones where they swing. One usually is after some dose, so a real film may be impure. Growth doesn't count as self-limited where a longer dose of the precursor, or of a co-reactant with Al or Zn, was found to raise the deposit steeply, to several layers. All four functionals put every checked deposition from a halide, a carbonyl or RuO4 too far uphill, by about half of its enthalpy's mean size, so a lack of growth, or etching, may be false even where they agree. This model missed our pass mark against published processes (70% of each outcome right, and temperatures within 50 K, better than guessing their median and 75% in order). So did an earlier version, whose cases guided its changes. It ran at its own doses, on flat faces, and is fitted to no case, but wasn't built blind to any. Growth counted, self-limited or not, at any temperature that the paper tried, unless one foreign solid stayed favoured. The figures are rev-vdW-DF2's. Its new cases are too few for a pass. Of 6 processes that grew the metal, it grew it in 3, but all of those are just old cases with one more dose. In 6 that grew an oxide or a nitride, it grew no metal, but nothing else either. For 7 precursors, its temperatures of decomposition were a mean 219 K from the published ones (42% of the absolute temperature; +162 K with its sign), or 120 K (23%; +40 K) if their carbon can become graphite, against 85 K for guessing their median. Many of the published ones are only upper bounds, and one is disputed. On the old cases, which are no test of the changes, it grew the metal in 19 of the 24 that did (RPBE in 4, and rev-vdW-DF2 in 2 if every adsorbate crowds every other), and wrongly in 3 of the 11 that didn't. It was off by 78 K (16%; +58 K) in 18 lowest reported temperatures of growth, against 47 K for guessing, and by 267 K (50%; +255 K) in 8 of decomposition, or 126 K (24%; +37 K) with graphite, against 86 K. Temperatures outside 50 to 650 °C count as those ends, and without graphite 9 of the 15 precursors didn't decompose below 650 °C. Most of the processes that grew the metal burn the ligands of Ru, Rh or Ir, and none confirms the model's growth from a chloride, or of a silicide or an aluminide. The model also missed our pass mark on published processes for Co, Cu, Ni, Pt, W and four nitrides, with no silicide or aluminide among them. They were listed beforehand, but the model was then changed after runs on closely related cycles, and a few weren't calculated. In rev-vdW-DF2 it grew the metal in 13 of 15 that did (7 if every adsorbate crowds every other, and 4 in RPBE), though two of those were only a Cu precursor's own decomposition. The count stayed at 13 until more of nitrogen's steps were added, which made it 14, but that came after these results had been seen, so the gain is no test. It grew the metal in just 2 of 12 more that had been set aside as poorer tests. It grew a conducting nitride in 2 of 10 that did, and only from 450 °C. Of 28 that gave an oxide, another nitride or nothing, it wrongly grew the conductor in 11 (4 with that crowding), and nothing in 14. With O₂ or O₃ as the only co-reactant, all 12 processes of Co, Cu, Ni and W really gave oxides, but it gave the metal in 7. It was off by a mean 122 K (23% of the absolute temperature; +89 K with its sign) in 11 lowest reported temperatures of growth, most of all on the nitrides, against 79 K for guessing their median. In 11 temperatures of decomposition, many only bounds and none on Cu or Ni, it was off by 264 K (51%; +264 K), or 135 K (26%; +84 K) with graphite, against 66 K. Those figures count as 650 °C the 2 that didn't grow below that, and the 7 that didn't decompose (1 with graphite)."], "members": [{"member": "η₂-CuAl(001)", "note": "With shared crowding, 773 K. As the precursor lands, a ligand already lets go of much of its hold on the metal, so its binding includes that, and its first barriers aren't those of the whole molecule. Whether a search finds such a form is partly chance, and can make similar precursors' binding differ by over 2 eV. The precursor's carbon has no sink in the model's main runs, so any that stays shuts the face, and limits the growth by assumption. A lack of deposition by the precursor alone, or a window's upper end, is therefore no sign that it's stable. In the other limit, if its carbon can also become graphite with no barrier, which may be too easy, the precursor alone first goes on depositing at 475 °C in rev-vdW-DF2. Only bare C atoms and chains become graphite, so any other fragments can jam the face, and delay that by over 100 K.", "rev-vdW-DF2": 748.0, "r²SCAN+rVV10": 773.0, "optB88-vdW": 748.0, "RPBE": 798.0}, {"member": "θ-CuAl₂(001)", "note": "With shared crowding, 573 K. As the precursor lands, a ligand already lets go of much of its hold on the metal, so its binding includes that, and its first barriers aren't those of the whole molecule. Whether a search finds such a form is partly chance, and can make similar precursors' binding differ by over 2 eV. The precursor's carbon has no sink in the model's main runs, so any that stays shuts the face, and limits the growth by assumption. A lack of deposition by the precursor alone, or a window's upper end, is therefore no sign that it's stable. In the other limit, if its carbon can also become graphite with no barrier, which may be too easy, the precursor alone first goes on depositing at 325 °C in rev-vdW-DF2. Only bare C atoms and chains become graphite, so any other fragments can jam the face, and delay that by over 100 K. Near or below the simulated amounts of Cu*, DFT's layers rebuild the face or react, so their saturation is unsure, and a real face may go on reacting.", "rev-vdW-DF2": 598.0, "r²SCAN+rVV10": 623.0, "optB88-vdW": 598.0, "RPBE": 673.0}, {"member": "θ-CuAl₂(101)", "note": "With shared crowding, 648 K. As the precursor lands, a ligand already lets go of much of its hold on the metal, so its binding includes that, and its first barriers aren't those of the whole molecule. Whether a search finds such a form is partly chance, and can make similar precursors' binding differ by over 2 eV. The precursor's carbon has no sink in the model's main runs, so any that stays shuts the face, and limits the growth by assumption. A lack of deposition by the precursor alone, or a window's upper end, is therefore no sign that it's stable. In the other limit, if its carbon can also become graphite with no barrier, which may be too easy, the precursor alone first goes on depositing at 350 °C in rev-vdW-DF2. Only bare C atoms and chains become graphite, so any other fragments can jam the face, and delay that by over 100 K. Near or below the simulated amounts of Cu*, DFT's layers rebuild the face or react, so their saturation is unsure, and a real face may go on reacting.", "rev-vdW-DF2": 623.0, "r²SCAN+rVV10": 673.0, "optB88-vdW": 598.0, "RPBE": 648.0}], "agreement": {"margin": 25.0, "all methods but RPBE": {"on_each_member's_sign": {"agree": 3, "disagree": 0}, "on_each_pair's_order": {"agree": 2, "disagree": 0, "too_close_to_tell": 1}}, "all methods": {"on_each_member's_sign": {"agree": 3, "disagree": 0}, "on_each_pair's_order": {"agree": 2, "disagree": 0, "too_close_to_tell": 1}}, "r²SCAN+rVV10 against rev-vdW-DF2": {"on_each_member's_sign": {"agree": 3, "disagree": 0}, "on_each_pair's_order": {"agree": 2, "disagree": 0, "too_close_to_tell": 1}, "mean_difference": 33.3, "mean_absolute_difference_as_percent_of_the_mean_size": 5.1, "mean_absolute_difference_in_changes_between_members_as_percent_of_their_mean_size": 16.7}, "optB88-vdW against rev-vdW-DF2": {"on_each_member's_sign": {"agree": 3, "disagree": 0}, "on_each_pair's_order": {"agree": 2, "disagree": 0, "too_close_to_tell": 1}, "mean_difference": -8.33, "mean_absolute_difference_as_percent_of_the_mean_size": 1.3, "mean_absolute_difference_in_changes_between_members_as_percent_of_their_mean_size": 16.7}, "RPBE against rev-vdW-DF2": {"on_each_member's_sign": {"agree": 3, "disagree": 0}, "on_each_pair's_order": {"agree": 2, "disagree": 0, "too_close_to_tell": 1}, "mean_difference": 50.0, "mean_absolute_difference_as_percent_of_the_mean_size": 7.6, "mean_absolute_difference_in_changes_between_members_as_percent_of_their_mean_size": 33.3}}}, {"quantity": "the width of the film's window of self-limited growth up to 400 °C, in K (25 for each temperature in it)", "methods_and_checks": ["Our own mean-field simulations of thermal ALD on one face of the film, every 25 °C from 50 to 650 °C, with rate constants from plane-wave DFT: rev-vdW-DF2's structures and vibrations, and each functional's single points. Doses are 10 Pa of the precursor for 2 s and 100 Pa of each co-reactant for 10 s. optB88-vdW is close kin to rev-vdW-DF2, and RPBE has no dispersion, which can give a molecule a false barrier to landing. The model has only the film's own surface and buries free carbon only where a quantity says so, so it can miss the decomposition that ends a real window. It assumes that by-products never return, so that an uphill cycle can run, that a dose of Si or B limits itself, and that just one layer of a compound film can react in a cycle, and mixes freely. It also assumes that H and a co-reactant's own species don't crowd the precursor's, though in DFT's layers they do. Many windows rest on that, so a note gives rev-vdW-DF2's value with shared crowding where it differs. Each cycle has its own list of steps, whose choice can change a carbon-bearing precursor's growth hundreds of times, and decide whether there is any. A full layer can jam, since a step's products need their whole size in it, which can give a false lack of growth. Growth can be very sensitive to those sizes: making one residue 7% smaller cut one cycle's a hundredfold, and giving fragments that differ only in H their own sizes, in place of one, moved some onsets by over 200 K, in several functionals alike. Growth counts as the film's where it's near its composition, the precursor doesn't go on depositing with its residues, and no one foreign solid stays favoured, with over one atom a nm² of its foreign elements on the face, through all the doses (in unlimited growth, the precursor's) of the last cycle, or of most of the last ones where they swing. One usually is after some dose, so a real film may be impure. Growth doesn't count as self-limited where a longer dose of the precursor, or of a co-reactant with Al or Zn, was found to raise the deposit steeply, to several layers. All four functionals put every checked deposition from a halide, a carbonyl or RuO4 too far uphill, by about half of its enthalpy's mean size, so a lack of growth, or etching, may be false even where they agree. This model missed our pass mark against published processes (70% of each outcome right, and temperatures within 50 K, better than guessing their median and 75% in order). So did an earlier version, whose cases guided its changes. It ran at its own doses, on flat faces, and is fitted to no case, but wasn't built blind to any. Growth counted, self-limited or not, at any temperature that the paper tried, unless one foreign solid stayed favoured. The figures are rev-vdW-DF2's. Its new cases are too few for a pass. Of 6 processes that grew the metal, it grew it in 3, but all of those are just old cases with one more dose. In 6 that grew an oxide or a nitride, it grew no metal, but nothing else either. For 7 precursors, its temperatures of decomposition were a mean 219 K from the published ones (42% of the absolute temperature; +162 K with its sign), or 120 K (23%; +40 K) if their carbon can become graphite, against 85 K for guessing their median. Many of the published ones are only upper bounds, and one is disputed. On the old cases, which are no test of the changes, it grew the metal in 19 of the 24 that did (RPBE in 4, and rev-vdW-DF2 in 2 if every adsorbate crowds every other), and wrongly in 3 of the 11 that didn't. It was off by 78 K (16%; +58 K) in 18 lowest reported temperatures of growth, against 47 K for guessing, and by 267 K (50%; +255 K) in 8 of decomposition, or 126 K (24%; +37 K) with graphite, against 86 K. Temperatures outside 50 to 650 °C count as those ends, and without graphite 9 of the 15 precursors didn't decompose below 650 °C. Most of the processes that grew the metal burn the ligands of Ru, Rh or Ir, and none confirms the model's growth from a chloride, or of a silicide or an aluminide. The model also missed our pass mark on published processes for Co, Cu, Ni, Pt, W and four nitrides, with no silicide or aluminide among them. They were listed beforehand, but the model was then changed after runs on closely related cycles, and a few weren't calculated. In rev-vdW-DF2 it grew the metal in 13 of 15 that did (7 if every adsorbate crowds every other, and 4 in RPBE), though two of those were only a Cu precursor's own decomposition. The count stayed at 13 until more of nitrogen's steps were added, which made it 14, but that came after these results had been seen, so the gain is no test. It grew the metal in just 2 of 12 more that had been set aside as poorer tests. It grew a conducting nitride in 2 of 10 that did, and only from 450 °C. Of 28 that gave an oxide, another nitride or nothing, it wrongly grew the conductor in 11 (4 with that crowding), and nothing in 14. With O₂ or O₃ as the only co-reactant, all 12 processes of Co, Cu, Ni and W really gave oxides, but it gave the metal in 7. It was off by a mean 122 K (23% of the absolute temperature; +89 K with its sign) in 11 lowest reported temperatures of growth, most of all on the nitrides, against 79 K for guessing their median. In 11 temperatures of decomposition, many only bounds and none on Cu or Ni, it was off by 264 K (51%; +264 K), or 135 K (26%; +84 K) with graphite, against 66 K. Those figures count as 650 °C the 2 that didn't grow below that, and the 7 that didn't decompose (1 with graphite)."], "members": [{"member": "η₂-CuAl(001)", "note": "As the precursor lands, a ligand already lets go of much of its hold on the metal, so its binding includes that, and its first barriers aren't those of the whole molecule. Whether a search finds such a form is partly chance, and can make similar precursors' binding differ by over 2 eV. The precursor's carbon has no sink in the model's main runs, so any that stays shuts the face, and limits the growth by assumption. A lack of deposition by the precursor alone, or a window's upper end, is therefore no sign that it's stable. In the other limit, if its carbon can also become graphite with no barrier, which may be too easy, the precursor alone first goes on depositing at 475 °C in rev-vdW-DF2. Only bare C atoms and chains become graphite, so any other fragments can jam the face, and delay that by over 100 K. In rev-vdW-DF2 at 50 to 400 °C a dose converts or removes nearly all of the main solid in the one layer within reach, so with a deeper reach it might go on.", "rev-vdW-DF2": 0.0, "r²SCAN+rVV10": 0.0, "optB88-vdW": 0.0, "RPBE": 0.0}, {"member": "θ-CuAl₂(001)", "note": "As the precursor lands, a ligand already lets go of much of its hold on the metal, so its binding includes that, and its first barriers aren't those of the whole molecule. Whether a search finds such a form is partly chance, and can make similar precursors' binding differ by over 2 eV. The precursor's carbon has no sink in the model's main runs, so any that stays shuts the face, and limits the growth by assumption. A lack of deposition by the precursor alone, or a window's upper end, is therefore no sign that it's stable. In the other limit, if its carbon can also become graphite with no barrier, which may be too easy, the precursor alone first goes on depositing at 325 °C in rev-vdW-DF2. Only bare C atoms and chains become graphite, so any other fragments can jam the face, and delay that by over 100 K. In rev-vdW-DF2 at 50 to 400 °C a dose converts or removes nearly all of the main solid in the one layer within reach, so with a deeper reach it might go on. Near or below the simulated amounts of Cu*, DFT's layers rebuild the face or react, so their saturation is unsure, and a real face may go on reacting.", "rev-vdW-DF2": 0.0, "r²SCAN+rVV10": 0.0, "optB88-vdW": 0.0, "RPBE": 0.0}, {"member": "θ-CuAl₂(101)", "note": "As the precursor lands, a ligand already lets go of much of its hold on the metal, so its binding includes that, and its first barriers aren't those of the whole molecule. Whether a search finds such a form is partly chance, and can make similar precursors' binding differ by over 2 eV. The precursor's carbon has no sink in the model's main runs, so any that stays shuts the face, and limits the growth by assumption. A lack of deposition by the precursor alone, or a window's upper end, is therefore no sign that it's stable. In the other limit, if its carbon can also become graphite with no barrier, which may be too easy, the precursor alone first goes on depositing at 350 °C in rev-vdW-DF2. Only bare C atoms and chains become graphite, so any other fragments can jam the face, and delay that by over 100 K. In rev-vdW-DF2 at 50 to 400 °C a dose converts or removes nearly all of the main solid in the one layer within reach, so with a deeper reach it might go on. Near or below the simulated amounts of Cu*, DFT's layers rebuild the face or react, so their saturation is unsure, and a real face may go on reacting.", "rev-vdW-DF2": 0.0, "r²SCAN+rVV10": 0.0, "optB88-vdW": 0.0, "RPBE": 0.0}], "agreement": {"margin": 25.0, "all methods but RPBE": {"on_each_member's_sign": {"agree": 0, "disagree": 0, "too_close_to_tell": 3}, "on_each_pair's_order": {"agree": 0, "disagree": 0, "too_close_to_tell": 3}}, "all methods": {"on_each_member's_sign": {"agree": 0, "disagree": 0, "too_close_to_tell": 3}, "on_each_pair's_order": {"agree": 0, "disagree": 0, "too_close_to_tell": 3}}, "r²SCAN+rVV10 against rev-vdW-DF2": {"on_each_member's_sign": {"agree": 0, "disagree": 0, "too_close_to_tell": 3}, "on_each_pair's_order": {"agree": 0, "disagree": 0, "too_close_to_tell": 3}, "mean_difference": 0.0, "mean_absolute_difference_as_percent_of_the_mean_size": null, "mean_absolute_difference_in_changes_between_members_as_percent_of_their_mean_size": null}, "optB88-vdW against rev-vdW-DF2": {"on_each_member's_sign": {"agree": 0, "disagree": 0, "too_close_to_tell": 3}, "on_each_pair's_order": {"agree": 0, "disagree": 0, "too_close_to_tell": 3}, "mean_difference": 0.0, "mean_absolute_difference_as_percent_of_the_mean_size": null, "mean_absolute_difference_in_changes_between_members_as_percent_of_their_mean_size": null}, "RPBE against rev-vdW-DF2": {"on_each_member's_sign": {"agree": 0, "disagree": 0, "too_close_to_tell": 3}, "on_each_pair's_order": {"agree": 0, "disagree": 0, "too_close_to_tell": 3}, "mean_difference": 0.0, "mean_absolute_difference_as_percent_of_the_mean_size": null, "mean_absolute_difference_in_changes_between_members_as_percent_of_their_mean_size": null}}}]}